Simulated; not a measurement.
{"material": "amorphous Si₆₁Mg₃₉ oxide", "family": "silicate, aluminate and oxynitride glasses", "design": {"Al": 0, "Mg": 39, "Sr": 0, "La": 0, "Y": 0, "Sc": 0, "Ta": 0, "Ti": 0, "nitrogen": 0}, "nominal_atomic_percent": {"Si": 23.37, "Mg": 14.94, "O": 61.69}, "method": "One small cell of this glass, which a learned potential quenched from the melt. r²SCAN in the DFT code relaxed the atoms without spin, in a cell whose volume the potential had set, and HSE06 was run on the result. A gap lies between a cell's highest filled and lowest empty levels at Γ, so tail and defect states count. The formation energy is from the elements' crystals and O₂ and N₂ molecules, with no correction. The quench is many orders of magnitude faster than any real melt's, and the glass has no hydrogen or pores, so a deposited film may be denser or lighter. This composition may crystallise or unmix when it is really melted.", "check_against_measurements": "None of these values has been checked against measurements.", "atoms_in_the_cell": {"Mg": 12, "O": 50, "Si": 19}, "shows_crystalline_order": false, "formation_energy_ev_per_atom": -2.897, "r2scan_gap_ev": 4.517, "hse06_gap_ev": 5.612, "relaxation": {"converged": true, "steps": 5, "energy_change_ev": -0.086, "largest_force_left_ev_per_angstrom": 0.027}, "structure_from_the_learned_potential": {"cubic_cell_side_angstrom": 10.247, "positions_angstrom": {"Mg": [[9.947, 2.968, 4.469], [9.242, 4.275, 1.998], [4.87, 1.919, 8.912], [6.728, 2.128, 3.568], [1.269, 4.138, 6.8], [6.174, 3.545, 0.674], [9.431, 9.729, 8.251], [1.543, 0.807, 0.217], [9.39, 9.197, 5.3], [4.48, 4.025, 5.854], [1.063, 9.262, 3.256], [2.716, 6.279, 4.949]], "O": [[5.04, 2.246, 6.802], [1.179, 6.689, 1.102], [0.755, 3.733, 2.939], [4.178, 0.006, 2.57], [1.051, 9.544, 9.294], [4.694, 3.813, 9.627], [8.147, 7.766, 0.902], [7.535, 8.811, 8.629], [2.143, 7.537, 3.4], [8.457, 10.224, 1.377], [0.952, 10.078, 5.072], [5.448, 9.979, 7.057], [5.811, 7.601, 10.034], [3.856, 6.299, 9.012], [7.918, 6.234, 8.997], [0.649, 0.627, 1.974], [7.152, 4.563, 2.09], [1.198, 6.052, 6.151], [3.149, 4.206, 7.496], [4.564, 6.079, 5.631], [8.072, 10.017, 6.457], [6.723, 6.374, 4.113], [3.657, 7.463, 1.166], [9.273, 8.687, 3.329], [8.955, 2.405, 1.003], [2.221, 8.167, 7.196], [3.056, 2.488, 2.658], [3.654, 8.948, 9.189], [4.9, 8.36, 4.429], [9.759, 4.474, 7.743], [6.642, 9.09, 2.728], [5.552, 2.156, 1.972], [6.584, 7.744, 6.365], [2.769, 4.223, 4.701], [6.14, 3.768, 4.497], [9.886, 8.182, 6.925], [2.099, 4.623, 9.867], [8.691, 4.455, 4.046], [3.405, 0.801, 5.329], [1.054, 2.319, 5.853], [5.791, 0.608, 4.565], [2.949, 5.198, 2.367], [6.634, 1.631, 9.78], [2.291, 0.524, 7.49], [8.769, 1.637, 3.478], [0.776, 6.685, 8.76], [9.275, 1.267, 8.961], [9.78, 5.018, 0.112], [7.821, 3.69, 9.411], [3.48, 1.313, 0.318]], "Si": [[1.863, 0.899, 5.91], [3.507, 4.702, 8.98], [7.372, 7.562, 9.724], [2.359, 3.865, 3.17], [4.9, 0.878, 5.99], [4.073, 1.512, 1.832], [7.134, 4.827, 3.732], [5.694, 7.099, 5.153], [0.967, 5.762, 10.047], [8.834, 4.877, 8.953], [4.223, 7.586, 9.897], [8.166, 2.074, 9.732], [8.146, 8.831, 2.153], [2.324, 9.34, 8.309], [9.351, 1.153, 2.028], [6.889, 9.163, 7.104], [5.341, 9.609, 3.503], [0.874, 7.208, 7.203], [2.509, 6.734, 2.047]]}}, "structure_relaxed_by_dft": {"cubic_cell_side_angstrom": 10.247, "positions_angstrom": {"Mg": [[9.948, 2.961, 4.453], [9.247, 4.286, 2.012], [4.928, 1.95, 8.902], [6.741, 2.13, 3.58], [1.274, 4.123, 6.817], [6.172, 3.573, 0.69], [9.435, 9.744, 8.238], [1.565, 0.792, 0.247], [9.374, 9.147, 5.298], [4.482, 4.038, 5.829], [1.05, 9.248, 3.245], [2.701, 6.286, 4.987]], "O": [[5.042, 2.257, 6.796], [1.216, 6.667, 1.112], [0.775, 3.734, 2.926], [4.182, 0.014, 2.574], [1.049, 9.554, 9.308], [4.686, 3.818, 9.639], [8.118, 7.783, 0.888], [7.528, 8.82, 8.615], [2.149, 7.527, 3.401], [8.466, 10.238, 1.343], [0.946, 10.047, 5.066], [5.45, 9.988, 7.056], [5.797, 7.574, 10.002], [3.791, 6.293, 9.039], [7.929, 6.242, 8.976], [0.647, 0.628, 1.983], [7.17, 4.575, 2.086], [1.173, 6.033, 6.162], [3.149, 4.197, 7.502], [4.559, 6.086, 5.632], [8.078, 10.02, 6.449], [6.734, 6.37, 4.116], [3.672, 7.487, 1.185], [9.267, 8.679, 3.302], [8.97, 2.412, 0.997], [2.198, 8.143, 7.204], [3.072, 2.488, 2.668], [3.635, 8.948, 9.191], [4.892, 8.345, 4.4], [9.779, 4.46, 7.779], [6.661, 9.133, 2.736], [5.57, 2.163, 1.986], [6.588, 7.754, 6.34], [2.757, 4.23, 4.706], [6.132, 3.782, 4.476], [9.874, 8.18, 6.949], [2.072, 4.581, 9.861], [8.693, 4.441, 4.044], [3.401, 0.802, 5.321], [1.046, 2.302, 5.849], [5.796, 0.611, 4.577], [2.998, 5.196, 2.372], [6.641, 1.639, 9.8], [2.264, 0.499, 7.478], [8.774, 1.637, 3.464], [0.771, 6.68, 8.778], [9.267, 1.29, 8.914], [9.766, 5.04, 0.142], [7.815, 3.701, 9.413], [3.488, 1.322, 0.335]], "Si": [[1.85, 0.88, 5.897], [3.491, 4.686, 8.992], [7.362, 7.569, 9.7], [2.376, 3.869, 3.172], [4.895, 0.885, 5.992], [4.098, 1.525, 1.839], [7.142, 4.824, 3.725], [5.693, 7.092, 5.141], [0.963, 5.745, 10.06], [8.844, 4.877, 8.969], [4.201, 7.587, 9.898], [8.174, 2.087, 9.72], [8.146, 8.86, 2.13], [2.3, 9.319, 8.307], [9.349, 1.162, 2.021], [6.888, 9.168, 7.083], [5.338, 9.615, 3.511], [0.855, 7.186, 7.221], [2.539, 6.721, 2.057]]}}, "run_times": ["a learned potential's quench at 7 K/ps in LAMMPS, 4 melts to a run, 4 runs (399 to 402 atoms): 3,053 to 4,544 s each on 4 vCPUs (AMD EPYC).", "a learned potential's quench of 6 small cells in LAMMPS (81 atoms): 184 s on 4 vCPUs (AMD EPYC).", "r²SCAN relaxation, 6 runs (78 to 81 atoms): 29 to 46 s each on 16 vCPUs (Intel Xeon).", "r²SCAN single point, 6 runs (78 to 81 atoms): 7 to 11 s each on 16 vCPUs (Intel Xeon).", "HSE06 single point, 6 runs (78 to 81 atoms): 17 to 38 s each on 16 vCPUs (Intel Xeon)."]}